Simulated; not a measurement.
{"formula": "At2Cl", "space_group": "C2", "property": "Bader charges", "method": {"name": "r²SCAN+rVV10, with Bader's analysis of the density", "program": "our DFT code", "known_error": "In our tests on over 100 crystals, our DFT code's and VASP's mean charges of an element differed by 0.01 e in the median, and by about 0.3 e at most, in perchlorates, where our DFT code's match a calculation with all the electrons."}, "notes": ["Sites are numbered by element in the order of the structure's list, and are given only where an element's atoms differ by 0.05 e or more.", "A Bader charge is not an oxidation state: in a salt it's usually smaller, and in an alloy it also counts how the atoms share the space.", "Our own script averages the atoms' charges, and gives any maximum of the density on a bond between two like atoms of a non-metal or metalloid to those atoms.", "The values leave out spin–orbit coupling.", "The remaining notes are on the crystal's structure and ground state.", "Nearly all the compounds of At from which the hull is built are copies of like elements' compounds, so a missing competing phase is likelier than usual.", "Spin–orbit coupling, left out unless a result names it, is strong in At. In our r²SCAN tests it raised four astatides' formation energies by 0.2 eV per At atom, lowered KAtF₄'s by as much, and narrowed the astatides' gaps by up to 0.9 eV.", "The gap in r²SCAN+rVV10 is typically 20 to 30% too narrow, by our tests.", "With spin–orbit coupling a gap in r²SCAN+rVV10 is usually too narrow, so it needn't be nearer the real one than the gap without."], "caution": "The crystal's structure or ground state is in some doubt; see the notes after the results.", "values": {"mean_charges_e": {"At": 0.24, "Cl": -0.49}, "charges_of_unlike_sites_e": {"At1": 0.06, "At2": 0.48, "At3": 0.22}, "mean_basin_volumes_Å3": {"At": 44.3, "Cl": 30.4}}, "structure": {"cell": {"a": 7.159, "b": 5.36, "c": 12.743, "beta": 102.45}, "sites": [["At", "2a", 0, 0, 0], ["At", "2b", 0, 0.2784, 0.5], ["At", "4c", 0.0739, 0.6235, 0.1796], ["Cl", "4c", 0.1604, 0.2552, 0.3324]], "relaxed_in": "r²SCAN+rVV10", "starting_structure": "a guess, made by putting other elements into another crystal's structure, with its cell estimated from like compounds, by learned potentials and a fit to DFT's volumes"}, "ground_state": {"method": "r²SCAN+rVV10", "program": "our DFT code", "energy_above_hull_meV_per_atom": 16, "magnetic_order": "none"}, "notes_on_the_results": {"notes": ["The remaining notes are on the crystal's structure and ground state.", "The crystal's relaxation moved far from the starting structure."]}, "run_times": {"this_property": ["Our DFT code, r²SCAN+rVV10 single point with Bader charges (6 atoms, 192 k-points): 34 s on 4 vCPUs (AMD EPYC)."]}}